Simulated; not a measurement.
{"property": "structure and energy of a dislocation's core", "host": "InAs", "host_structure": "zinc-blende", "dislocation": "30° Shockley partial", "burgers_vector": "1/6⟨112⟩, 2.49 Å long", "line": "⟨110⟩", "glide_plane": "{111}", "form": "glide set, with its core atoms paired along the line", "series": "The 30° Shockley partial by host and by form, and the dislocations of InAs.", "cell": "A periodic cell of 288 atoms, 8.6 Å long along the line, has two straight dislocations of opposite sign, joined by a ribbon of intrinsic stacking fault. Each lies 21 Å from the nearest other, and the cell was strained to cancel its mean stress, except along the line. The two cores are chemically unlike, and can carry opposite charges, which shifts each one's electrostatic potential.", "method": "Plane-wave PAW DFT, at 0 K, with no vibrations or spin–orbit coupling. Every run has a cutoff of 330 eV (the middle of its fade, and below the program's default for many elements), with the DFT code's larger frozen core for As, and Gaussian smearing of 0.01 eV. r²SCAN relaxed the structures, at its own lattice. The values in HSE06 and LAK are single points on those, scaled for LAK to its own volume. Each supercell's energy follows the DFT code's search for lower electronic states, magnetic ones included. Forces are under 0.005 eV/Å on a 1×1×2 k-mesh that is shifted by a quarter step. The final energies and bands are on Γ-centred meshes, of 1×1×6 in r²SCAN and LAK, and 1×1×4 in HSE06.", "search": "Classical potentials, fitted to other crystals of this sort or to this one, relaxed 693 starts from elasticity, some after heating. DFT relaxed 3 of their low or well-known forms. The learned potential PET-MAD then relaxed 320 random leaps from the lowest, and DFT relaxed 2 of its other forms. Only neutral, stoichiometric cells of this period were tried.", "definition": "Energies are for each Å of one dislocation, as the mean of the two. The excess is over the same atoms in the perfect crystal, and depends on this cell. The core's energy is that less the array's anisotropic elastic energy and the fault's, such that a lone dipole of width d along x has 2 E_core + 2 K ln(d/b) + γd. So it depends on the choice of b as the core's radius. The excess volume is the cell's over the crystal's for the same atoms, at the crystal's length along the line. Forms are compared by the core's energy, with r²SCAN's elastic and fault energies in every method.", "known_errors": "This kind of calculation missed its check against measurements. Only 4 of 11 HSE06 level depths were within a factor of 1.5 (median error 61%), and those of partials in CdTe, ZnSe and GaN, which charge each other in these cells, were 680–850% too deep. r²SCAN matched 9 of 11 imaged forms, no better than guessing, missing AlN's edge and GaN's mixed core. Two spacings in CdTe were 1% and 11% too wide. Energies and bond lengths are unchecked. For the lowest forms of 12 partials and Lomer dislocations, a cell with 1.8 times the atoms changed the core's energy by 0.005 eV/Å (2%) on average, and the array's HSE06 gap by 0.05 eV (5%). Split and metallic cores can change several times as much. In 19 random cases, twice as many leaps from another seed found a lower form twice, by up to 0.015 eV/Å (4%), and once missed the first search's, by 0.07 eV/Å (12%). In 58 tests of r²SCAN, PBEsol and RPBE on small cells, these settings gave forces within 0.5% of those at 600 eV with the default cores.", "doubts": ["Some of these results are doubtful; see the notes after them."], "excess_energy_eV_per_ang": {"r²SCAN": 0.31, "HSE06": 0.313, "LAK": 0.335}, "agreement": "They span 0.025 eV/Å, or 8% of their mean size.", "in_r²SCAN": {"core_energy_eV_per_ang": 0.127, "elastic_energy_eV_per_ang": 0.166, "prefactor_K_eV_per_ang": 0.094, "fault_energy_mJ_per_m2": 26, "excess_volume_ang3_per_ang": 1.6, "crystal": {"lattice_ang": {"a": 6.11}, "stiffness_GPa": {"C11": 83, "C12": 45, "C44": 38}}}, "forms": {"energy_over_r²SCAN's_lowest_form_eV_per_ang": {"glide set, with its core atoms paired along the line": {"r²SCAN": 0.0, "HSE06": 0.0, "LAK": 0.0}, "In core: glide set, unreconstructed; As core: another bonding, which relaxed from the start 'glide set, unreconstructed'": {"r²SCAN": 0.043, "HSE06": 0.048, "LAK": 0.04}, "another bonding, which relaxed from the start 'shuffle set, without the glide set's core column'": {"r²SCAN": 0.284, "HSE06": 0.296, "LAK": 0.292}}, "agreement": "No method puts another form more than 0.005 eV/Å below r²SCAN's lowest.", "caution": "Some of these results are doubtful; see the notes after them.", "notes_on_the_results": {"caution": ["The forms' two cores ended from 21 to 26 Å apart along x. The elastic term makes up for that only roughly: one 60° core of Si differed by 0.06 eV/Å (18%) between 17 and 21 Å."]}}, "Kohn_Sham_levels": {"about": "In eV above the perfect crystal's valence edge, as the potential at the atoms farthest from the cores places it, and at the mesh's k-points. They include the shifts from the array's strain and its fault. Where has_gap is false, bands overlap or are partly filled. bands has up to four filled and four empty ones that reach into the gap (in a magnetic cell each is one spin's), each as its lowest and highest level, its filling, and at its end nearest mid-gap its shares within 2.3 bonds of the In core and the As core (where an even spread gives 0.11).", "r²SCAN": {"crystal's_gap": 0.08, "highest_filled_level": 0.17, "lowest_empty_level": 0.15, "has_gap": false}, "HSE06": {"crystal's_gap": 0.36, "highest_filled_level": 0.24, "lowest_empty_level": 0.4, "has_gap": true, "bands": [[0.09, 0.24, 1.0, 0.91, 0.0]]}, "LAK": {"crystal's_gap": 0.26, "highest_filled_level": 0.3, "lowest_empty_level": 0.33, "has_gap": true}}, "structure_in_r²SCAN": {"about": "z is along the line, and y normal to {111}. The atoms nearest to a core are given as element, x, y and z in Å from its middle, and Löwdin charge in e (less the cell's mean). Atoms count as bonded within 1.2 times the crystal's bond, and like ones that share no unlike neighbour within 1.22 times their covalent radii's sum and 1.4 bonds (1.5 if both lack a neighbour). A core is named after the element of most of its oddly bonded atoms.", "cell_ang": [[23.11, -21.18, 1.03], [21.9, 21.18, -0.96], [0.0, 0.0, 8.64]], "In core": {"period_ang": 8.64, "in_8.64_ang_of_line": {"rings_of_3_4_5_or_7_atoms": {"5": 3}, "atoms_without_their_four_usual_neighbours": {"In bonded to 3 As and 1 In": 2}}, "shortest_and_longest_bonds_ang": {"In–As": [2.6, 2.74], "In–In": [2.81, 2.81]}, "least_and_greatest_bond_angle_deg": [89, 128], "least_and_greatest_Voronoi_volume_percent_over_the_crystal's": [-4.1, 7.9], "electron's_potential_energy_around_it_over_the_far_atoms'_eV": 0.05, "atoms": ["In 0.12 0.80 5.19 0.13", "In 0.02 0.81 2.38 0.13", "As -2.06 -0.26 6.32 -0.28", "As 2.19 -0.27 1.25 -0.28", "As -2.30 -0.34 1.97 -0.28", "As 2.44 -0.36 5.60 -0.29", "As 0.08 3.33 5.99 -0.27", "As 0.04 3.36 1.68 -0.27", "In -1.87 -2.88 6.71 0.28", "In -3.41 0.60 8.41 0.28", "In -1.89 -2.93 2.39 0.28", "In -3.47 0.52 4.18 0.27", "In 2.00 -2.90 0.81 0.29", "In 2.04 -2.95 5.12 0.29", "In 3.55 0.61 7.80 0.29", "In 3.61 0.50 3.38 0.28", "As -0.51 -3.73 4.61 -0.27", "As -0.53 -3.74 0.29 -0.27", "In -1.16 4.16 8.16 0.28", "In -1.14 4.26 3.87 0.27", "As -3.56 3.19 4.03 -0.27", "As -3.61 3.23 8.34 -0.27", "In 2.53 4.15 1.51 0.28", "In 2.55 4.16 5.80 0.27", "As 3.74 3.18 3.63 -0.28", "As 3.73 3.25 7.96 -0.28"]}, "As core": {"period_ang": 8.64, "in_8.64_ang_of_line": {"rings_of_3_4_5_or_7_atoms": {"5": 3}, "atoms_without_their_four_usual_neighbours": {"As bonded to 1 As and 3 In": 2}}, "shortest_and_longest_bonds_ang": {"In–As": [2.6, 2.74], "As–As": [2.5, 2.5]}, "least_and_greatest_bond_angle_deg": [90, 125], "least_and_greatest_Voronoi_volume_percent_over_the_crystal's": [-4.6, 8.7], "electron's_potential_energy_around_it_over_the_far_atoms'_eV": -0.06, "atoms": ["As -0.24 -0.78 1.77 -0.13", "As -0.30 -0.77 7.91 -0.13", "In 1.96 0.30 6.78 0.28", "In 2.12 0.31 2.21 0.26", "In -2.48 0.33 2.91 0.29", "In -2.64 0.35 7.48 0.27", "As 3.12 -0.58 4.52 -0.26", "As 1.69 2.87 6.11 -0.27", "In -0.26 -3.34 2.57 0.26", "In -0.30 -3.34 7.15 0.26", "As 1.74 2.90 1.77 -0.28", "As 3.43 -0.62 0.14 -0.27", "As -2.15 2.92 3.50 -0.28", "As -3.61 -0.58 5.17 -0.28", "As -2.19 2.95 7.84 -0.28", "In 0.40 3.74 3.86 0.28", "In 0.37 3.75 8.20 0.28", "As -3.96 -0.58 0.91 -0.28", "As 0.88 -4.03 4.85 -0.26", "As 1.05 -4.32 0.51 -0.28", "In 3.38 -3.22 4.62 0.27", "In 3.45 -3.26 0.30 0.27", "As -2.75 -4.15 2.88 -0.28", "As -2.78 -4.17 7.24 -0.27"]}}, "notes_on_the_results": {"doubts": ["In r²SCAN this cell has little or no gap, so its energy and structure may depend on the few k-points along the line, and a hybrid's gap or moments there can be false."]}, "run_times": ["r²SCAN relaxations of a clean dipole's atoms and cell, in the DFT code, 3 runs (288 atoms): 46 to 60 s each on one H200.", "r²SCAN single point of a clean dipole, with a search for lower electronic states, in the DFT code (288 atoms): 74 s on one H100.", "HSE06 single point of a clean dipole, with a search for lower electronic states, in the DFT code (288 atoms): 46 s on one H200.", "LAK single point of a clean dipole, with a search for lower electronic states, in the DFT code (288 atoms): 45 s on one H100.", "r²SCAN relaxations of the stacking fault alone, in the DFT code (12 atoms): 102 s on 8 vCPUs (AMD EPYC).", "a search for other forms of the cores, with the learned potential PET-MAD, 2 runs (288 atoms): 357 to 369 s each on 16 vCPUs (Intel Xeon).", "r²SCAN single point of the perfect supercell, with a search for lower electronic states, in the DFT code (288 atoms): 27 s on one H200.", "HSE06 single point of the perfect supercell, with a search for lower electronic states, in the DFT code (288 atoms): 36 s on one H200.", "LAK single point of the perfect supercell, with a search for lower electronic states, in the DFT code (288 atoms): 32 s on one H100."]}